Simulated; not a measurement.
{"property": "nucleation of a metal on a surface: a small cluster, flat against heaped", "metal": "W", "atoms": 2, "substrate": "bare TaC(100)", "series": ["W clusters on bare TaC(100), by the number of atoms", "Clusters of 2 atoms on bare TaC(100), by the metal", "Clusters of 2 W atoms, by the substrate"], "slab": "The slab was cut from the bulk crystal, with 4 atomic layers. The lowest 2 are held at the bulk's places. Its cell has 104 atoms. ", "method": "Plane-wave PAW DFT, with a dipole correction, a 3×3 k-mesh and 0.15 eV of Gaussian smearing, from which the energies are extrapolated to none. r²SCAN+rVV10 (cutoff 450 eV) chose the structures. RPBE (420 eV) and PBEsol (420 eV) relaxed those again wherever they give a value, with no wider search. All are on r²SCAN+rVV10's lattice. In the DFT code each final energy had a search for lower electronic states with collinear spins, which doesn't try every magnetic order. There is no spin–orbit, zero-point or thermal term, and no vibrations were calculated. The free atom is in each method's lowest state, which needn't be the real atom's.", "search": "The learned potentials PET-MAD-S v1.6.0 and PET-OMat-S v1.0.0 (with D3) and a third one relaxed 350 random, grown and altered starts, and any that split or came within 4.3 Å of its periodic image was dropped. r²SCAN+rVV10 at 450 eV on a 2×2 k-mesh shifted off Γ began to relax 7 of their low structures, and went on with 1, of which 1 had the full settings. A potential also chose some of the relaxations' steps, but every structure here ends on DFT's own forces (at most 0.06 eV/Å, or 0.08 in the other relaxed methods).", "definitions": "A cluster is heaped if an atom sits on top of others, or stands over 1.2 Å above one and clearly further from the slab, so an upright one counts. Any other is called flat, and can be tilted, puckered or even three-dimensional. Either may be a saddle. One under which a bond of the slab has parted counts apart, as reacted. Reactions, alloying and defects weren't searched for. But for their difference, the energies are of the lower of flat and heaped, and a positive binding is a gain.", "known_errors": "This method missed our own marks against measurements. In r²SCAN+rVV10, dimers' binding on metals had a median error of 47% (0.09 eV; always guessing the measured median gives 34%), too strong in 6 of 14, with the right sign in 10 of 11 changes over 0.1 eV. Lone atoms' binding, nearly all on metals, had a median error of 26% (0.53 eV; always guessing the measured median gives 15%), too strong in 21 of 26, with the right sign in 48 of 62 changes over 0.1 eV. Whether the flat cluster of six is the lower gave the observed wetting in 50 of 59 pairs, and wrongly said 'wets' in 9 and 'does not wet' in 0, while guessing that metals alone are wetted gets 50. No nitride, silica or passivated face was among these. A search of twice the effort from another seed, on 25 random pairs of this sort, ended over 0.1 eV lower for 8 of 129 structures and as much higher for 1 (by at most 1.2 eV, or 11% of that one's binding against free atoms). It found 6 forms that the first hadn't, and missed 3. With a denser mesh (and a metal one layer thicker) or a wider sheet, the binding per atom of 12 clusters of four against free atoms moved by at most 0.09 eV (2%). Heaped less flat moved by at most 0.11 eV (10% of its mean size), but for one case whose new search missed the lowest heap, by 2.0 eV.", "energies_eV": {"binding per atom, against lone adatoms": {"r²SCAN+rVV10": 1.18, "RPBE": 1.18, "PBEsol": 1.3}, "binding of the last atom, against a lone adatom": {"r²SCAN+rVV10": 2.36, "RPBE": 2.37, "PBEsol": 2.6}, "energy per atom over the bulk metal": {"r²SCAN+rVV10": 2.89, "RPBE": 2.6, "PBEsol": 2.71}, "binding per atom, against free atoms": {"r²SCAN+rVV10": 5.47, "RPBE": 5.06, "PBEsol": 6.43}}, "agreement_on_the_sign": {"binding per atom, against lone adatoms": "all 3 methods agree"}, "forms_not_found": {"heaped": "Of the heaped structures that r²SCAN+rVV10 followed, 1 became flat."}, "structures_in_r²SCAN+rVV10": {"surface_cell_ang": [[11.35, 0.0], [0.0, 11.35]], "flat": {"shape": "a line", "raised_atoms": 0, "distances_between_neighbours_ang": [2.32], "each_atom's_nearest_in_the_slab_ang": ["C 1.97", "C 1.97"], "heights_over_the_clean_slab's_highest_atom_but_H_ang": [1.88, 1.88], "largest_move_of_a_slab_atom_but_H_ang": 0.18, "bader_charge_e": 0.17, "atoms'_Hirshfeld_moments_muB": [0.0, 0.0], "moment_of_the_cell_muB": 0.0, "work_function_eV": 3.53, "binding_within_the_cluster_lifted_off_and_frozen_eV": 3.42, "binding_of_that_frozen_cluster_to_the_slab_eV": 7.51, "distance_to_its_periodic_image_ang": 9.5, "atoms_from_its_middle_ang": ["W 0.66 0.95 0.00", "W -0.66 -0.95 0.00"], "nearest_slab_atoms_ang": ["C -0.87 -1.30 -1.93", "C 0.87 1.30 -1.92", "Ta 1.42 -0.95 -1.93", "Ta -1.42 0.96 -1.93", "Ta -3.11 -1.76 -2.01", "Ta 3.12 1.77 -2.01", "Ta -0.43 -3.56 -2.01", "Ta 0.43 3.57 -2.01"]}}, "lone_adatom": {"binding_against_the_free_atom_eV": {"r²SCAN+rVV10": 4.29, "RPBE": 3.87, "PBEsol": 5.14}, "in_r²SCAN+rVV10": {"each_atom's_nearest_in_the_slab_ang": ["C 1.88"], "heights_over_the_clean_slab's_highest_atom_but_H_ang": [1.73], "largest_move_of_a_slab_atom_but_H_ang": 0.15, "bader_charge_e": -0.03, "atoms'_Hirshfeld_moments_muB": [0.7], "moment_of_the_cell_muB": 0.5, "work_function_eV": 3.32}}, "free_atom's_unpaired_electrons": {"r²SCAN+rVV10": 6.0, "RPBE": 6.0, "PBEsol": 6.0}, "bulk_metal_cohesive_energy_eV": {"r²SCAN+rVV10": 8.35, "RPBE": 7.65, "PBEsol": 9.14}, "clean_slab_in_r²SCAN+rVV10": {"work_function_eV": 3.57}, "run_times": ["relaxations with a learned potential, and not DFT, 5 runs (105 to 106 atoms): 1 to 9 s each on one shared H100.", "search for a cluster's structures on the learned potential PET-MAD-S v1.6.0, 2 runs (105 to 106 atoms): 127 to 557 s each on 8 vCPUs (AMD EPYC, Intel Xeon).", "search for a cluster's structures on the learned potential PET-OMat-S v1.0.0, 2 runs (105 to 106 atoms): 117 to 322 s each on 8 vCPUs (AMD EPYC, Intel Xeon).", "r²SCAN+rVV10 points of a first look at a cluster, in the DFT code, 5 runs (105 to 106 atoms): 210 to 1,545 s each on 16 vCPUs (AMD EPYC, AMD EPYC 9755, Intel Xeon).", "r²SCAN+rVV10 points of a first look at a cluster (first steps chosen on PET-MAD-S v1.6.0, corrected to them), in the DFT code, 3 runs (105 to 106 atoms): 316 to 740 s each on 16 vCPUs (AMD EPYC, AMD EPYC 9755, Intel Xeon).", "r²SCAN+rVV10 points of a first look at a cluster (first steps chosen on PET-OMat-S v1.0.0, corrected to them), in the DFT code, 5 runs (105 to 106 atoms): 306 to 1,879 s each on 16 vCPUs (AMD EPYC 9755, Intel Xeon, Intel Xeon 6975P-C).", "r²SCAN+rVV10 points that relax a cluster (first steps chosen on PET-MAD-S v1.6.0, corrected to them), in the DFT code (106 atoms): 326 s on 8 vCPUs (AMD EPYC 9755).", "r²SCAN+rVV10 points that relax a cluster, with the search for lower states (first steps chosen on PET-MAD-S v1.6.0, corrected to them), in the DFT code, 2 runs (105 to 106 atoms): 884 to 1,514 s each on 32 vCPUs (Intel Xeon).", "RPBE points that relax a cluster, with the search for lower states (first steps chosen on PET-MAD-S v1.6.0, corrected to them), in the DFT code, 2 runs (105 to 106 atoms): 827 to 1,052 s each on 32 vCPUs (AMD EPYC 9755, Intel Xeon).", "PBEsol points that relax a cluster, with the search for lower states (first steps chosen on PET-MAD-S v1.6.0, corrected to them), in the DFT code, 2 runs (105 to 106 atoms): 334 to 506 s each on 32 vCPUs (AMD EPYC, Intel Xeon).", "r²SCAN+rVV10 single points of a cluster lifted off its slab, with the search for lower states, in the DFT code (2 atoms): 267 s on 8 vCPUs (AMD EPYC 9755).", "r²SCAN+rVV10 relaxation of a clean slab (104 atoms): 1,177 s on 16 vCPUs (AMD EPYC).", "test of whether clusters break a slab's bonds, on the learned potential PET-MAD-S v1.6.0 (108 atoms): 217 s on 4 vCPUs (AMD EPYC).", "test of whether clusters break a slab's bonds, on the learned potential PET-OMat-S v1.0.0 (108 atoms): 222 s on 4 vCPUs (AMD EPYC).", "drawing of a cluster's random starts, 14 runs (105 to 110 atoms): 1 to 4 s each on 4 vCPUs (AMD EPYC, Intel Xeon).", "RPBE relaxation of a clean slab, 2 runs (104 atoms): 43 to 928 s each on 16 vCPUs (AMD EPYC, Intel Xeon).", "PBEsol relaxation of a clean slab, 2 runs (104 atoms): 40 to 689 s each on 16 vCPUs (AMD EPYC, Intel Xeon).", "r²SCAN+rVV10 single point of a clean slab, with the search for lower states, in the DFT code (104 atoms): 771 s on 16 vCPUs (AMD EPYC).", "r²SCAN+rVV10 states of a free atom in the DFT code (1 atoms): 31 s on 8 vCPUs (AMD EPYC).", "r²SCAN+rVV10 relaxation of a bulk metal in the DFT code (1 atoms): 9 s on 8 vCPUs (AMD EPYC).", "RPBE single point of a clean slab, with the search for lower states, in the DFT code (104 atoms): 477 s on 16 vCPUs (AMD EPYC).", "RPBE states of a free atom in the DFT code (1 atoms): 13 s on 8 vCPUs (AMD EPYC).", "RPBE relaxation of a bulk metal in the DFT code (1 atoms): 7 s on 8 vCPUs (AMD EPYC).", "PBEsol single point of a clean slab, with the search for lower states, in the DFT code (104 atoms): 476 s on 16 vCPUs (AMD EPYC).", "PBEsol states of a free atom in the DFT code (1 atoms): 13 s on 8 vCPUs (AMD EPYC).", "PBEsol relaxation of a bulk metal in the DFT code (1 atoms): 8 s on 8 vCPUs (AMD EPYC)."]}